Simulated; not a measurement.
{"material": "I4/mcm Ta₂Ni(211) on P4mm BaTiO₃(210)", "family": "metals on semiconductors and insulators", "design": {"substrate": "BaTiO3", "film": "Ta2Ni", "fit": 1}, "method": "One abrupt interface between two stoichiometric slabs in vacuum, at 0 K, with the film strained to the substrate. Indices are on the axes of each space group's standard setting. Each crystal was relaxed beforehand in r²SCAN+rVV10 in VASP. The learned potential PET-MAD ranked its faces and endings, and with D3 chose the arrangement, and but for magnetic metals and some other magnets set the film's thinning and inner displacements and each slab's far face, which DFT holds as they are. r²SCAN+rVV10 in our DFT code (PAW, 480 eV, dipole correction) relaxed up to 6 Å on each side of the interface, and the same atoms of each slab alone, for up to three pairs of endings. The values are those of the pair with the highest work of separation less the cost of its two cuts, which is the potential's less what the bare slabs gain in DFT. Band edges are those of the unstrained bulk crystals in HSE06, plus any spin–orbit shift from r²SCAN in VASP, lined up by the atoms' potentials in each slab's middle, and followed to the interface along any field there.", "check_against_measurements": {"summary": "The barriers were compared with published measurements on 249 pairs, whatever face was measured and with a pair's two barriers related by its measured gap, and were 0.45 eV off for electrons and 0.53 for holes (root mean square), with the largest misses on wide gaps. Their differences between two substrates under one metal beat predicting none, though for electrons only narrowly without the gaps of over 5 eV, but those between two metals on one substrate didn't: they were 0.44 eV off against 0.38, though 70% of those measured at 0.2 eV or more had the right sign. The works were compared with those of 62 pairs, mostly from liquid drops on ceramics or glass and then raised by 28% (the median by which the solid metals' calculated surface energies exceed their liquids' measured surface tensions), and were 0.76 J/m² too high on average, most of all on nitrides, SiC and diamond, and their differences were worse than predicting none (1.04 against 0.54 J/m²). The dipole is unchecked. Where two metals' barriers were calculated to differ by 0.65 eV or more, the measured difference was typically a third of that, so a ranking of metals is the calculation's, and may not hold in real contacts. The 25 electron barriers that were calculated at 0.6 eV or less, with 1.5 eV or more for holes, were 0.5 eV too low on average. About a fifth of the library was added after this comparison: most of its magnets, ordered alloys and semimetals, every crystal of over 24 atoms, and those with Pr, Nd or a noble gas. Eleven electron barriers with those metals, seven of them Cr's, were then 0.77 eV off, or 0.43 without Cr on BN, which was 2.2 eV too low. Three more were stopped unfinished.", "properties": {"electron barrier": {"bar": "missed, with an error in a change of substrate of 0.63 eV, against a bar of 0.40 and 1.31 for predicting no change", "least_change_taken_as_resolved": "0.65 eV"}, "hole barrier": {"bar": "missed, with an error in a change of substrate of 0.80 eV, against a bar of 0.40 and 1.71 for predicting no change", "least_change_taken_as_resolved": "0.8 eV"}}, "failed": {"a barrier's change between two metals on one substrate": "an error of 0.44 eV, against a bar of 0.40 and 0.38 for predicting no change", "work of separation": "an error in a change of 1.04 J/m², against a bar of 0.45 and 0.54 for predicting no change"}}, "known_limit": "Against measurements of liquid metals on crystals with a gap, this method's works of separation did worse than predicting no change. They are those of ideal, clean faces, and can be many times the measured ones, above all on diamond, SiC and nitrides.", "warnings": ["Nothing tests how far the two crystals would react in time, or whether this interface could be grown. Other faces, endings or oxygen contents can give very different values."], "caution": "Some of these results are doubtful; see the notes after them.", "substrate": {"formula": "BaTiO3", "space_group": "P4mm", "lattice_lengths_A": [3.976, 3.976, 4.038], "face": "(210)", "cells_in_the_ending": 1, "outer_planes_before_relaxing": "TiO₂, BaO at 0.9 Å, TiO₂ at 1.8 Å, BaO at 2.7 Å", "on_the_relaxed_bare_face": "each element's outermost atom lies at a depth of 0.0 Å for O, 0.4 Å for Ti and 1.1 Å for Ba", "hse06_gap_eV": 3.28, "r2scan_rvv10_gap_without_spin_orbit_coupling_eV": 2.21, "spin_orbit_coupling_included": true, "bare_ionisation_energy_eV": 6.37, "bare_electron_affinity_eV": 3.09}, "film": {"formula": "Ta2Ni", "space_group": "I4/mcm", "lattice_lengths_A": [6.167, 6.167, 4.831], "face": "(211)", "cells_in_the_ending": 1, "outer_planes_before_relaxing": "TaNi, Ta₂ at 0.6 Å, TaNi at 1.1 Å, TaNi at 2.5 Å", "on_the_relaxed_bare_face": "each element's outermost atom lies at a depth of 0.0 Å for Ni and 0.4 Å for Ta", "note": "The lattice lengths are the unstrained crystal's, and the bare levels the strained film's.", "bare_work_function_eV": 4.54}, "fit": "2 cells of Ta₂Ni(211) on 2 of BaTiO₃(210), with [11-3] along [001], in 71.8 Å² and 170 atoms; the film is strained by −1.9% and −4.6% in the plane and +2.9% along its normal", "values": {"electron_barrier_eV": 0.13, "hole_barrier_eV": 3.16, "work_of_separation_J_per_m2": 2.36, "shortest_distance_across_A": 1.89, "interface_dipole_eV": 1.32}, "standard_errors": {"electron_barrier_eV": 0.2, "hole_barrier_eV": 0.2, "interface_dipole_eV": 0.2}, "definitions": {"electron_barrier_eV": "The substrate's conduction edge less the Fermi level.", "hole_barrier_eV": "The Fermi level less the substrate's valence edge.", "work_of_separation_J_per_m2": "The energy to part the interface into two relaxed slabs, with the film still strained.", "shortest_distance_across_A": "The shortest distance between an atom of the substrate and one of the film.", "interface_dipole_eV": "How far joining raises the film's levels against the substrate's, from where a common vacuum level puts them.", "standard_errors": "Rough allowances for tied endings, a field in a slab, charge in r²SCAN's bands or a semimetal's gap on the k-mesh. They aren't statistical, and leave out the method's own error."}, "search": ["the learned potential PET-MAD, with D3's dispersion, relaxed 120 placings of 6 pairs of endings, and has a work of separation of 2.56 J/m² for this one", "BaTiO₃ ends, before relaxing and in one cell of its face, in TiO₂, BaO at 0.9 Å, TiO₂ at 1.8 Å, BaO at 2.7 Å", "Ta₂Ni ends, before relaxing and in one cell of its face, in TaNi, Ta₂ at 0.6 Å, TaNi at 1.1 Å, TaNi at 2.5 Å"], "other_endings": ["in the same DFT with Ta₂Ni ending in Ta, Ta₂ at 0.4 Å, TaNi at 0.9 Å, TaNi at 2.3 Å, which ranks 0.17 J/m² behind: electron barrier 0.05 eV, hole barrier 3.23 eV, dipole +1.11 eV and work of separation 2.40 J/m², with a bare work function of 4.25 eV for Ta₂Ni and Ta–O nearest across (its joined cell's furthest atom, of O, moved 0.87 Å; less sure, for charge in r²SCAN's own bands)", "in the same DFT with BaTiO₃ ending in BaO, TiO₂ at 0.9 Å, BaO at 1.8 Å, TiO₂ at 2.7 Å, which ranks 0.49 J/m² behind: electron barrier 0.03 eV, hole barrier 3.26 eV, dipole +2.67 eV and work of separation 1.88 J/m², with a bare ionisation energy of 5.13 eV for BaTiO₃ and Ta–O nearest across (its joined cell's furthest atom, of O, moved 0.72 Å; less sure, for charge in r²SCAN's own bands and the start of a reaction or of mixing)"], "bonding": "shortest distance across 1.89 Å (Ni–O, the film's atom first); contacts within 1.17 times their covalent radii and 0.7 Å of both atoms' shortest: Ni–O 2.8 per nm² at 1.89–1.97 Å, Ta–O 4.2 per nm² at 1.92–2.04 Å, Ta–Ti 4.2 per nm² at 3.11–3.30 Å, Ni–Ti 1.4 per nm² at 3.14 Å, Ni–Ba 1.4 per nm² at 3.72 Å, Ta–Ba 1.4 per nm² at 3.72 Å", "structure": {"cell_A": [[-8.076, 0.0, 0.0], [-4.038, -8.891, 0.0], [0.0, 0.0, 44.8]], "symbols": "Ba O Ti O O Ba O Ti O O Ba O Ti O O Ba O Ti O O Ba O Ti O O Ba O Ti O O Ba O Ti O O Ba O Ti O O Ba O Ti O O Ba O Ti O O Ba O Ti O O Ba O Ti O O Ba O Ti O O Ba O Ti O O Ba O Ti O O Ba O Ti O O Ba O Ti O O Ba O Ti O O Ba O Ti O O Ba O Ti O O Ba O Ti O O Ba O Ti O O Ni Ta Ta Ta Ta Ni Ni Ta Ta Ta Ta Ni Ni Ta Ta Ta Ta Ni Ni Ta Ta Ta Ta Ni Ni Ta Ta Ta Ta Ni Ni Ta Ta Ta Ta Ni Ni Ta Ta Ta Ta Ni Ni Ta Ta Ta Ta Ni Ni Ta Ta Ta Ta Ni Ni Ta Ta Ta Ta Ni", "substrate_atoms": 110, "positions_from_the_learned_potential_A": [[-8.1, -3.46, 6.88], [-6.11, -7.74, 6.74], [-6.02, -6.32, 7.72], [-4.11, -5.99, 7.53], [-6.1, -1.85, 7.6], [-8.06, -8.87, 8.17], [-6.12, -4.34, 8.33], [-6.03, -2.58, 9.31], [-4.11, -2.63, 9.34], [-6.1, -7.08, 9.38], [-8.07, -5.29, 10.28], [-6.12, -0.85, 10.22], [-5.96, -8.03, 11.14], [-4.14, -8.0, 11.1], [-6.1, -3.57, 11.14], [-8.06, -1.78, 12.01], [-6.1, -6.22, 12.01], [-5.99, -4.45, 12.9], [-4.12, -4.45, 12.9], [-2.06, 0.0, 12.9], [-8.06, -7.11, 13.79], [-6.1, -2.67, 13.79], [-5.99, -0.89, 14.68], [-4.12, -0.89, 14.68], [-6.1, -5.33, 14.68], [-8.06, -3.56, 15.57], [-6.1, -8.0, 15.57], [-5.99, -6.22, 16.46], [-4.12, -6.22, 16.46], [-6.1, -1.78, 16.46], [-4.03, 0.0, 17.35], [-6.1, -4.45, 17.35], [-5.99, -2.67, 18.24], [-4.12, -2.67, 18.24], [-6.1, -7.11, 18.24], [-8.06, -5.33, 19.13], [-6.1, -0.89, 19.13], [-5.99, -8.0, 20.02], [-4.12, -8.0, 20.02], [-6.1, -3.56, 20.02], [-8.05, -1.77, 20.87], [-6.09, -6.2, 20.95], [-5.98, -4.43, 21.78], [-4.13, -4.42, 21.81], [-6.14, -8.88, 21.78], [-8.06, -7.14, 22.6], [-6.12, -2.67, 22.81], [-5.99, -0.87, 23.57], [-4.2, -0.92, 23.62], [-6.05, -5.27, 23.66], [-8.05, -3.48, 24.51], [-6.07, -8.02, 24.38], [-6.09, -6.45, 25.16], [-4.04, -6.19, 25.33], [-6.54, -1.32, 25.59], [-4.06, -3.46, 6.88], [-10.15, -7.74, 6.74], [-10.06, -6.32, 7.72], [-8.14, -5.99, 7.53], [-2.06, -1.85, 7.6], [-12.1, -8.87, 8.17], [-2.08, -4.34, 8.33], [-1.99, -2.58, 9.31], [-8.15, -2.63, 9.34], [-10.14, -7.08, 9.38], [-4.03, -5.29, 10.28], [-2.08, -0.85, 10.22], [-10.0, -8.03, 11.14], [-8.17, -8.0, 11.1], [-2.07, -3.57, 11.14], [-4.03, -1.78, 12.01], [-10.14, -6.22, 12.01], [-10.03, -4.45, 12.9], [-8.16, -4.45, 12.9], [-6.1, 0.0, 12.9], [-4.03, -7.11, 13.79], [-2.06, -2.67, 13.79], [-1.95, -0.89, 14.68], [-8.16, -0.89, 14.68], [-10.14, -5.33, 14.68], [-4.03, -3.56, 15.57], [-10.14, -8.0, 15.57], [-10.03, -6.22, 16.46], [-8.16, -6.22, 16.46], [-2.06, -1.78, 16.46], [-8.06, 0.0, 17.35], [-2.06, -4.45, 17.35], [-1.95, -2.67, 18.24], [-8.16, -2.67, 18.24], [-10.14, -7.11, 18.24], [-4.03, -5.33, 19.13], [-2.06, -0.89, 19.13], [-10.03, -8.0, 20.02], [-8.16, -8.0, 20.02], [-2.06, -3.56, 20.02], [-4.03, -1.77, 20.89], [-10.13, -6.21, 20.95], [-10.01, -4.4, 21.75], [-8.16, -4.43, 21.83], [-6.09, -0.02, 21.8], [-4.04, -7.12, 22.62], [-2.08, -2.66, 22.68], [-1.9, -0.9, 23.53], [-8.19, -0.89, 23.44], [-10.14, -5.23, 23.67], [-3.99, -3.52, 24.48], [-10.16, -7.95, 24.31], [-10.01, -6.4, 25.13], [-8.09, -6.19, 25.17], [-2.01, -1.8, 25.29], [-5.68, -1.08, 38.06], [-3.57, -6.29, 37.64], [-4.2, -3.1, 37.35], [-9.08, -7.52, 37.27], [-7.67, -0.01, 36.93], [-5.63, -5.12, 36.9], [-3.68, -4.85, 35.54], [-5.67, -1.12, 35.38], [-10.35, -6.91, 35.0], [-5.08, -6.86, 34.92], [-7.73, -8.18, 34.58], [-7.74, -0.04, 34.33], [-9.79, -8.61, 33.12], [-3.75, -4.9, 32.91], [-6.4, -6.23, 32.58], [-9.19, -6.19, 32.46], [-3.76, -7.51, 32.11], [-7.81, -8.25, 31.91], [-3.8, -3.47, 30.72], [-9.88, -8.67, 30.43], [-10.51, -5.57, 30.14], [-5.21, -5.53, 30.09], [-7.92, -6.86, 29.66], [-3.84, -7.6, 29.42], [-10.0, -7.32, 28.08], [-3.9, -3.5, 28.19], [-4.46, -0.39, 27.77], [-7.31, -0.5, 27.29], [-3.96, -6.12, 27.28], [-7.93, -6.83, 26.93], [-7.7, -5.53, 38.06], [-1.55, -1.84, 37.64], [-6.22, -7.55, 37.35], [-7.06, -3.08, 37.27], [-9.69, -4.45, 36.93], [-3.61, -0.67, 36.9], [-1.66, -0.41, 35.54], [-7.69, -5.56, 35.38], [-8.33, -2.47, 35.0], [-3.06, -2.41, 34.92], [-5.71, -3.74, 34.58], [-9.76, -4.49, 34.33], [-7.77, -4.17, 33.12], [-1.73, -0.46, 32.91], [-4.38, -1.78, 32.58], [-7.17, -1.74, 32.46], [-1.74, -3.06, 32.14], [-5.8, -3.8, 31.92], [-5.82, -7.94, 30.69], [-7.85, -4.23, 30.47], [-8.45, -1.09, 30.05], [-3.2, -1.05, 30.04], [-5.89, -2.38, 29.67], [-1.8, -3.09, 29.51], [-7.94, -2.82, 28.13], [-5.91, -7.97, 28.1], [-6.5, -4.87, 27.85], [-9.42, -4.84, 27.77], [-1.92, -1.71, 27.18], [-5.85, -2.54, 26.97]], "relaxed_positions_A": [[-8.1, -3.46, 6.88], [-6.11, -7.74, 6.74], [-6.02, -6.32, 7.72], [-4.11, -5.99, 7.53], [-6.1, -1.85, 7.6], [-8.06, -8.87, 8.17], [-6.12, -4.34, 8.33], [-6.03, -2.58, 9.31], [-4.11, -2.63, 9.34], [-6.1, -7.08, 9.38], [-8.07, -5.29, 10.28], [-6.12, -0.85, 10.22], [-5.96, -8.03, 11.14], [-4.14, -8.0, 11.1], [-6.1, -3.57, 11.14], [-8.06, -1.78, 12.01], [-6.1, -6.22, 12.01], [-5.99, -4.45, 12.9], [-4.12, -4.45, 12.9], [-2.06, 0.0, 12.9], [-8.06, -7.11, 13.79], [-6.1, -2.67, 13.79], [-5.99, -0.89, 14.68], [-4.12, -0.89, 14.68], [-6.1, -5.33, 14.68], [-8.06, -3.56, 15.57], [-6.1, -8.0, 15.57], [-5.99, -6.22, 16.46], [-4.12, -6.22, 16.46], [-6.1, -1.78, 16.46], [-4.03, 0.0, 17.35], [-6.1, -4.45, 17.35], [-5.99, -2.67, 18.24], [-4.12, -2.67, 18.24], [-6.1, -7.11, 18.24], [-8.06, -5.33, 19.13], [-6.1, -0.89, 19.13], [-5.99, -8.0, 20.02], [-4.12, -8.0, 20.02], [-6.1, -3.56, 20.02], [-8.05, -1.77, 20.88], [-6.1, -6.2, 20.94], [-5.98, -4.44, 21.8], [-4.13, -4.43, 21.81], [-6.14, -8.88, 21.76], [-8.06, -7.14, 22.61], [-6.12, -2.67, 22.8], [-5.99, -0.85, 23.58], [-4.19, -0.93, 23.61], [-6.06, -5.28, 23.63], [-8.04, -3.47, 24.49], [-6.09, -8.02, 24.35], [-6.07, -6.44, 25.17], [-4.03, -6.23, 25.31], [-6.53, -1.28, 25.63], [-4.06, -3.46, 6.88], [-10.15, -7.74, 6.74], [-10.06, -6.32, 7.72], [-8.14, -5.99, 7.53], [-2.06, -1.85, 7.6], [-12.1, -8.87, 8.17], [-2.08, -4.34, 8.33], [-1.99, -2.58, 9.31], [-8.15, -2.63, 9.34], [-10.14, -7.08, 9.38], [-4.03, -5.29, 10.28], [-2.08, -0.85, 10.22], [-10.0, -8.03, 11.14], [-8.17, -8.0, 11.1], [-2.07, -3.57, 11.14], [-4.03, -1.78, 12.01], [-10.14, -6.22, 12.01], [-10.03, -4.45, 12.9], [-8.16, -4.45, 12.9], [-6.1, 0.0, 12.9], [-4.03, -7.11, 13.79], [-2.06, -2.67, 13.79], [-1.95, -0.89, 14.68], [-8.16, -0.89, 14.68], [-10.14, -5.33, 14.68], [-4.03, -3.56, 15.57], [-10.14, -8.0, 15.57], [-10.03, -6.22, 16.46], [-8.16, -6.22, 16.46], [-2.06, -1.78, 16.46], [-8.06, 0.0, 17.35], [-2.06, -4.45, 17.35], [-1.95, -2.67, 18.24], [-8.16, -2.67, 18.24], [-10.14, -7.11, 18.24], [-4.03, -5.33, 19.13], [-2.06, -0.89, 19.13], [-10.03, -8.0, 20.02], [-8.16, -8.0, 20.02], [-2.06, -3.56, 20.02], [-4.03, -1.77, 20.9], [-10.14, -6.22, 20.94], [-10.01, -4.41, 21.77], [-8.16, -4.43, 21.81], [-6.09, -0.02, 21.79], [-4.04, -7.12, 22.63], [-2.08, -2.66, 22.66], [-1.9, -0.9, 23.55], [-8.19, -0.89, 23.45], [-10.12, -5.22, 23.65], [-3.99, -3.52, 24.46], [-10.13, -7.93, 24.29], [-10.02, -6.38, 25.14], [-8.09, -6.13, 25.25], [-2.01, -1.8, 25.28], [-5.69, -1.1, 38.14], [-3.58, -6.31, 37.72], [-4.21, -3.12, 37.42], [-9.09, -7.54, 37.35], [-7.68, -0.02, 37.01], [-5.64, -5.13, 36.98], [-3.69, -4.87, 35.62], [-5.68, -1.13, 35.46], [-10.36, -6.93, 35.08], [-5.09, -6.88, 34.99], [-7.74, -8.2, 34.66], [-7.75, -0.06, 34.41], [-9.8, -8.63, 33.2], [-3.76, -4.92, 32.99], [-6.41, -6.24, 32.65], [-9.21, -6.21, 32.54], [-3.78, -7.55, 32.16], [-7.83, -8.27, 31.96], [-3.82, -3.5, 30.77], [-9.9, -8.69, 30.46], [-10.52, -5.6, 30.19], [-5.25, -5.56, 30.13], [-7.92, -6.9, 29.65], [-3.86, -7.63, 29.46], [-10.01, -7.36, 28.12], [-3.9, -3.53, 28.18], [-4.44, -0.43, 27.72], [-7.34, -0.54, 27.35], [-3.95, -6.14, 27.29], [-7.95, -6.9, 26.97], [-7.71, -5.54, 38.14], [-1.56, -1.86, 37.72], [-6.23, -7.56, 37.42], [-7.07, -3.09, 37.35], [-9.7, -4.47, 37.01], [-3.62, -0.69, 36.98], [-1.67, -0.42, 35.62], [-7.7, -5.58, 35.46], [-8.34, -2.48, 35.08], [-3.07, -2.43, 34.99], [-5.73, -3.75, 34.66], [-9.77, -4.5, 34.41], [-7.78, -4.19, 33.2], [-1.74, -0.47, 32.99], [-4.39, -1.8, 32.65], [-7.19, -1.76, 32.54], [-1.76, -3.09, 32.19], [-5.81, -3.82, 31.97], [-5.84, -7.97, 30.75], [-7.87, -4.26, 30.52], [-8.48, -1.14, 30.09], [-3.26, -1.07, 30.08], [-5.9, -2.43, 29.67], [-1.82, -3.13, 29.55], [-7.96, -2.86, 28.16], [-5.89, -7.97, 28.1], [-6.49, -4.88, 27.85], [-9.43, -4.87, 27.79], [-1.94, -1.72, 27.2], [-5.87, -2.56, 26.98]], "largest_force_eV_per_A": 0.035}, "notes_on_the_results": {"warnings": ["The Fermi level has reached r²SCAN's own conduction band, whose carriers hold it back, so the barriers are less sure. The edges are read just behind the relaxed atoms."]}, "run_times": ["structure search with the learned potential PET-MAD and D3 (170 atoms): 691 s on 16 vCPUs (Intel Xeon).", "r²SCAN+rVV10 potentials and edges of a bulk crystal in our DFT code (5 atoms): 7 s on 16 vCPUs (Intel Xeon).", "HSE06 band edges of a bulk crystal in our DFT code (5 atoms): 14 s on 16 vCPUs (Intel Xeon).", "r²SCAN+rVV10 relaxation of a slab in our DFT code, 7 runs (60 to 170 atoms): 98 to 969 s each on 16 vCPUs (Intel Xeon).", "r²SCAN+rVV10 single point of a slab in our DFT code, 7 runs (60 to 170 atoms): 111 to 905 s each on 16 vCPUs (Intel Xeon)."]}